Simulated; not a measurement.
{"material": "P2₁3 RhSi(110) on P-4m2 InGaAs₂(112) [zincblende (110)]", "family": "metals on semiconductors and insulators", "design": {"substrate": "InGaAs2", "film": "RhSi", "fit": 1}, "method": "One abrupt interface between two stoichiometric slabs in vacuum, at 0 K, with the film strained to the substrate. Indices are on the axes of each space group's standard setting. Each crystal was relaxed beforehand in r²SCAN+rVV10 in VASP. The learned potential PET-MAD ranked its faces and endings, and with D3 chose the arrangement, and but for magnetic metals and some other magnets set the film's thinning and inner displacements and each slab's far face, which DFT holds as they are. r²SCAN+rVV10 in our DFT code (PAW, 480 eV, dipole correction) relaxed up to 6 Å on each side of the interface, and the same atoms of each slab alone, for up to three pairs of endings. The values are those of the pair with the highest work of separation less the cost of its two cuts, which is the potential's less what the bare slabs gain in DFT. Band edges are those of the unstrained bulk crystals in HSE06, plus any spin–orbit shift from r²SCAN in VASP, lined up by the atoms' potentials in each slab's middle, and followed to the interface along any field there.", "check_against_measurements": {"summary": "The barriers were compared with published measurements on 249 pairs, whatever face was measured and with a pair's two barriers related by its measured gap, and were 0.45 eV off for electrons and 0.53 for holes (root mean square), with the largest misses on wide gaps. Their differences between two substrates under one metal beat predicting none, though for electrons only narrowly without the gaps of over 5 eV, but those between two metals on one substrate didn't: they were 0.44 eV off against 0.38, though 70% of those measured at 0.2 eV or more had the right sign. The works were compared with those of 62 pairs, mostly from liquid drops on ceramics or glass and then raised by 28% (the median by which the solid metals' calculated surface energies exceed their liquids' measured surface tensions), and were 0.76 J/m² too high on average, most of all on nitrides, SiC and diamond, and their differences were worse than predicting none (1.04 against 0.54 J/m²). The dipole is unchecked. Where two metals' barriers were calculated to differ by 0.65 eV or more, the measured difference was typically a third of that, so a ranking of metals is the calculation's, and may not hold in real contacts. The 25 electron barriers that were calculated at 0.6 eV or less, with 1.5 eV or more for holes, were 0.5 eV too low on average. About a fifth of the library was added after this comparison: most of its magnets, ordered alloys and semimetals, every crystal of over 24 atoms, and those with Pr, Nd or a noble gas. Eleven electron barriers with those metals, seven of them Cr's, were then 0.77 eV off, or 0.43 without Cr on BN, which was 2.2 eV too low. Three more were stopped unfinished.", "properties": {"electron barrier": {"bar": "missed, with an error in a change of substrate of 0.63 eV, against a bar of 0.40 and 1.31 for predicting no change", "least_change_taken_as_resolved": "0.65 eV"}, "hole barrier": {"bar": "missed, with an error in a change of substrate of 0.80 eV, against a bar of 0.40 and 1.71 for predicting no change", "least_change_taken_as_resolved": "0.8 eV"}}, "failed": {"a barrier's change between two metals on one substrate": "an error of 0.44 eV, against a bar of 0.40 and 0.38 for predicting no change", "work of separation": "an error in a change of 1.04 J/m², against a bar of 0.45 and 0.54 for predicting no change"}}, "known_limit": "Against measurements of liquid metals on crystals with a gap, this method's works of separation did worse than predicting no change. They are those of ideal, clean faces, and can be many times the measured ones, above all on diamond, SiC and nitrides.", "warnings": ["InGaAs₂ is a small ordered cell, which stands for a crystal whose mixed atoms are usually disordered. Its gap and band edges may differ from a random one's by a few tenths of an eV.", "Nothing tests how far the two crystals would react in time, or whether this interface could be grown. Other faces, endings or oxygen contents can give very different values."], "caution": "Some of these results are doubtful; see the notes after them.", "substrate": {"formula": "InGaAs2", "space_group": "P-4m2", "lattice_lengths_A": [4.129, 4.129, 5.929], "face": "(112)", "cells_in_the_ending": 1, "outer_planes_before_relaxing": "InGaAs₂, InGaAs₂ at 2.2 Å", "on_the_relaxed_bare_face": "each element's outermost atom lies at a depth of 0.0 Å for As, 0.7 Å for In and 0.8 Å for Ga", "hse06_gap_eV": 0.56, "r2scan_rvv10_gap_without_spin_orbit_coupling_eV": 0.33, "spin_orbit_coupling_included": true, "bare_ionisation_energy_eV": 5.05, "bare_electron_affinity_eV": 4.49}, "film": {"formula": "RhSi", "space_group": "P2_13", "lattice_lengths_A": [4.678, 4.678, 4.678], "face": "(110)", "cells_in_the_ending": 1, "outer_planes_before_relaxing": "Si, RhSi at 0.6 Å, Rh at 1.2 Å, Rh at 1.6 Å", "on_the_relaxed_bare_face": "each element's outermost atom lies at a depth of 0.0 Å for Si and 0.5 Å for Rh", "note": "The lattice lengths are the unstrained crystal's, and the bare levels the strained film's.", "bare_work_function_eV": 5.16}, "fit": "3 cells of RhSi(110) on 2 of InGaAs₂(112), with [1-11] along [11-1], in 97.2 Å² and 184 atoms; the film is strained by +2.7% and +1.9% in the plane and −0.9% along its normal", "values": {"electron_barrier_eV": 0.07, "hole_barrier_eV": 0.49, "work_of_separation_J_per_m2": 1.31, "shortest_distance_across_A": 2.31, "interface_dipole_eV": 0.6}, "standard_errors": {"electron_barrier_eV": 0.2, "hole_barrier_eV": 0.2, "interface_dipole_eV": 0.2}, "definitions": {"electron_barrier_eV": "The substrate's conduction edge less the Fermi level.", "hole_barrier_eV": "The Fermi level less the substrate's valence edge.", "work_of_separation_J_per_m2": "The energy to part the interface into two relaxed slabs, with the film still strained.", "shortest_distance_across_A": "The shortest distance between an atom of the substrate and one of the film.", "interface_dipole_eV": "How far joining raises the film's levels against the substrate's, from where a common vacuum level puts them.", "standard_errors": "Rough allowances for tied endings, a field in a slab, charge in r²SCAN's bands or a semimetal's gap on the k-mesh. They aren't statistical, and leave out the method's own error."}, "search": ["the learned potential PET-MAD, with D3's dispersion, relaxed 32 placings, and has a work of separation of 1.36 J/m² for this one", "InGaAs₂ ends, before relaxing and in one cell of its face, in InGaAs₂, InGaAs₂ at 2.2 Å", "RhSi ends, before relaxing and in one cell of its face, in Si, RhSi at 0.6 Å, Rh at 1.2 Å, Rh at 1.6 Å", "InGaAs₂'s indices are on its ordered cell's axes, and its (112) is the (110) face of its parent zincblende", "RhSi is chiral, and the search may have laid it in either hand"], "other_endings": [], "bonding": "shortest distance across 2.31 Å (Si–As, the film's atom first); contacts within 1.17 times their covalent radii and 0.7 Å of both atoms' shortest: Si–As 3.1 per nm² at 2.31–2.42 Å, Si–Ga 1.0 per nm² at 2.39 Å, Rh–As 3.1 per nm² at 2.56–2.82 Å, Rh–Ga 2.1 per nm² at 2.60–2.95 Å, Rh–In 2.1 per nm² at 2.65–3.20 Å, Si–In 2.1 per nm² at 2.66–2.72 Å", "structure": {"cell_A": [[0.0, 8.321, 0.0], [-11.678, 0.0, 0.0], [0.0, 0.0, 50.4]], "symbols": "As In Ga As As In Ga As As In Ga As As In Ga As As In Ga As As In Ga As As In Ga As As In Ga As As In Ga As As In Ga As As In Ga As As In Ga As As In Ga As As In Ga As As In Ga As As In Ga As As In Ga As As In Ga As As In Ga As As In Ga As As In Ga As As In Ga As Si Rh Si Rh Rh Rh Si Si Si Rh Si Rh Rh Rh Si Si Si Rh Si Rh Rh Rh Si Si Si Rh Si Rh Rh Rh Si Si Si Rh Si Rh Rh Rh Si Si Si Rh Si Rh Rh Rh Si Si Si Rh Si Rh Rh Rh Si Si Si Rh Si Rh Rh Rh Si Si Si Rh Si Rh Rh Rh Si Si Si Rh Si Rh Rh Rh Si Si Si Rh Si Rh Rh Rh Si Si Si Rh Si Rh Rh Rh Si Si", "substrate_atoms": 88, "positions_from_the_learned_potential_A": [[-1.53, 1.68, 7.65], [-6.25, 3.92, 8.39], [-0.42, 8.0, 8.45], [-1.76, 6.08, 7.81], [-4.37, 7.96, 9.99], [-2.9, 1.8, 9.92], [-2.91, 5.97, 10.0], [-4.36, 3.97, 10.16], [-1.47, 5.92, 12.04], [-5.86, 8.09, 12.16], [-5.86, 3.9, 12.15], [-1.51, 1.92, 12.18], [-4.38, 3.85, 14.13], [-2.92, 6.02, 14.21], [-2.92, 1.86, 14.21], [-4.38, 8.18, 14.3], [-1.46, 1.8, 16.21], [-0.0, 3.97, 16.29], [-5.84, 8.13, 16.29], [-1.46, 6.13, 16.38], [-4.38, 8.08, 18.29], [-2.92, 1.92, 18.37], [-2.92, 6.08, 18.37], [-4.38, 4.09, 18.46], [-1.46, 6.03, 20.37], [-5.84, 8.19, 20.45], [-0.0, 4.03, 20.45], [-1.46, 2.04, 20.54], [-4.38, 3.98, 22.45], [-2.92, 6.15, 22.53], [-2.92, 1.98, 22.53], [-4.38, 8.31, 22.62], [-1.47, 1.95, 24.55], [-5.84, 4.04, 24.58], [-5.87, 8.28, 24.59], [-1.41, 6.22, 24.67], [-4.34, 8.14, 26.55], [-2.97, 2.02, 26.68], [-2.89, 6.16, 26.61], [-4.39, 4.22, 26.74], [-1.51, 6.14, 28.64], [-5.71, 8.24, 28.71], [-5.94, 4.21, 28.65], [-1.47, 2.38, 28.82], [-7.37, 1.68, 7.65], [-0.41, 3.92, 8.39], [-6.26, 8.0, 8.45], [-7.6, 6.08, 7.81], [-10.21, 7.96, 9.99], [-8.74, 1.8, 9.92], [-8.75, 5.97, 10.0], [-10.2, 3.97, 10.16], [-7.31, 5.92, 12.04], [-0.02, 8.09, 12.16], [-0.02, 3.9, 12.15], [-7.34, 1.92, 12.18], [-10.22, 3.85, 14.13], [-8.76, 6.02, 14.21], [-8.76, 1.86, 14.21], [-10.22, 8.18, 14.3], [-7.3, 1.8, 16.21], [-5.84, 3.97, 16.29], [-0.0, 8.13, 16.29], [-7.3, 6.13, 16.38], [-10.22, 8.08, 18.29], [-8.76, 1.92, 18.37], [-8.76, 6.08, 18.37], [-10.22, 4.09, 18.46], [-7.3, 6.03, 20.37], [-0.0, 8.19, 20.45], [-5.84, 4.03, 20.45], [-7.3, 2.04, 20.54], [-10.22, 3.98, 22.45], [-8.76, 6.15, 22.53], [-8.76, 1.98, 22.53], [-10.22, 8.31, 22.62], [-7.35, 1.93, 24.61], [-11.61, 4.06, 24.68], [-0.04, 8.27, 24.57], [-7.25, 6.23, 24.65], [-10.19, 8.23, 26.49], [-8.71, 2.04, 26.89], [-8.85, 6.17, 26.49], [-10.21, 4.19, 26.91], [-7.43, 6.23, 28.53], [-11.23, 7.86, 28.8], [-11.57, 4.26, 29.05], [-7.2, 2.13, 29.06], [-7.53, 4.03, 42.75], [-2.07, 7.69, 42.22], [-4.34, 6.76, 42.11], [-6.57, 7.68, 41.54], [-5.73, 4.92, 41.39], [-4.12, 0.51, 40.58], [-8.03, 5.87, 40.89], [-2.53, 6.81, 40.07], [-5.5, 6.77, 39.65], [-4.04, 4.86, 39.04], [-6.37, 4.03, 39.04], [-8.66, 4.86, 38.37], [-3.79, 7.63, 38.06], [-6.14, 6.01, 37.46], [-6.14, 0.23, 37.46], [-4.55, 4.0, 36.85], [-7.46, 4.0, 36.41], [-2.08, 7.63, 35.8], [-4.45, 6.78, 35.8], [-6.73, 7.64, 35.17], [-5.76, 4.87, 34.89], [-4.2, 0.45, 34.25], [-8.09, 5.77, 34.21], [-2.6, 6.79, 33.62], [-5.5, 6.73, 33.21], [-4.05, 4.84, 32.66], [-6.47, 4.03, 32.39], [-8.72, 4.92, 31.94], [-3.76, 7.55, 31.71], [-6.14, 6.03, 31.0], [-6.01, 0.19, 31.33], [-4.47, 3.97, 30.54], [-11.42, 6.81, 42.75], [-5.96, 2.14, 42.22], [-8.24, 1.22, 42.11], [-10.47, 2.13, 41.54], [-9.62, 7.69, 41.39], [-8.01, 3.28, 40.58], [-0.25, 0.33, 40.89], [-6.43, 1.26, 40.07], [-9.39, 1.22, 39.65], [-7.93, 7.63, 39.04], [-10.26, 6.81, 39.04], [-0.88, 7.63, 38.37], [-7.68, 2.09, 38.06], [-10.03, 0.46, 37.46], [-10.03, 3.0, 37.46], [-8.44, 6.77, 36.85], [-11.36, 6.78, 36.41], [-5.97, 2.09, 35.8], [-8.34, 1.23, 35.8], [-10.6, 2.08, 35.2], [-9.64, 7.63, 34.86], [-8.08, 3.22, 34.18], [-0.31, 0.21, 34.26], [-6.52, 1.3, 33.62], [-9.36, 1.25, 33.21], [-7.89, 7.67, 32.62], [-10.37, 6.74, 32.48], [-0.93, 7.64, 31.98], [-7.69, 2.09, 31.55], [-10.07, 0.41, 31.03], [-9.98, 2.96, 31.1], [-8.65, 6.8, 30.51], [-3.64, 1.26, 42.75], [-9.86, 4.91, 42.22], [-0.45, 3.99, 42.11], [-2.68, 4.91, 41.54], [-1.83, 2.14, 41.39], [-0.23, 6.05, 40.58], [-4.14, 3.1, 40.89], [-10.32, 4.04, 40.07], [-1.61, 3.99, 39.65], [-0.14, 2.08, 39.04], [-2.47, 1.26, 39.04], [-4.77, 2.08, 38.37], [-11.57, 4.86, 38.06], [-2.25, 3.23, 37.46], [-2.25, 5.77, 37.46], [-0.66, 1.23, 36.85], [-3.57, 1.23, 36.41], [-9.87, 4.86, 35.8], [-0.56, 4.0, 35.8], [-2.83, 4.86, 35.19], [-1.85, 2.09, 34.88], [-0.3, 5.97, 34.21], [-4.22, 3.0, 34.25], [-10.38, 4.02, 33.61], [-1.58, 4.02, 33.22], [-0.08, 2.08, 32.69], [-2.57, 1.22, 32.48], [-4.79, 2.09, 32.0], [-11.54, 4.78, 31.6], [-2.27, 3.3, 31.08], [-2.19, 5.79, 30.92], [-0.68, 1.23, 30.63]], "relaxed_positions_A": [[-1.53, 1.68, 7.65], [-6.25, 3.92, 8.39], [-0.42, 8.0, 8.45], [-1.76, 6.08, 7.81], [-4.37, 7.96, 9.99], [-2.9, 1.8, 9.92], [-2.91, 5.97, 10.0], [-4.36, 3.97, 10.16], [-1.47, 5.92, 12.04], [-5.86, 8.09, 12.16], [-5.86, 3.9, 12.15], [-1.51, 1.92, 12.18], [-4.38, 3.85, 14.13], [-2.92, 6.02, 14.21], [-2.92, 1.86, 14.21], [-4.38, 8.18, 14.3], [-1.46, 1.8, 16.21], [0.0, 3.97, 16.29], [-5.84, 8.13, 16.29], [-1.46, 6.13, 16.38], [-4.38, 8.08, 18.29], [-2.92, 1.92, 18.37], [-2.92, 6.08, 18.37], [-4.38, 4.09, 18.46], [-1.46, 6.03, 20.37], [-5.84, 8.19, 20.45], [0.0, 4.03, 20.45], [-1.46, 2.04, 20.54], [-4.38, 3.98, 22.45], [-2.92, 6.15, 22.53], [-2.92, 1.98, 22.53], [-4.38, 8.31, 22.62], [-1.49, 1.94, 24.55], [-5.85, 4.03, 24.59], [-5.87, 8.29, 24.59], [-1.41, 6.22, 24.66], [-4.35, 8.14, 26.56], [-2.97, 2.01, 26.71], [-2.9, 6.16, 26.6], [-4.4, 4.21, 26.74], [-1.54, 6.14, 28.62], [-5.71, 8.23, 28.74], [-5.93, 4.21, 28.69], [-1.42, 2.38, 28.81], [-7.37, 1.68, 7.65], [-0.41, 3.92, 8.39], [-6.26, 8.0, 8.45], [-7.6, 6.08, 7.81], [-10.21, 7.96, 9.99], [-8.74, 1.8, 9.92], [-8.75, 5.97, 10.0], [-10.2, 3.97, 10.16], [-7.31, 5.92, 12.04], [-0.02, 8.09, 12.16], [-0.02, 3.9, 12.15], [-7.34, 1.92, 12.18], [-10.22, 3.85, 14.13], [-8.76, 6.02, 14.21], [-8.76, 1.86, 14.21], [-10.22, 8.18, 14.3], [-7.3, 1.8, 16.21], [-5.84, 3.97, 16.29], [0.0, 8.13, 16.29], [-7.3, 6.13, 16.38], [-10.22, 8.08, 18.29], [-8.76, 1.92, 18.37], [-8.76, 6.08, 18.37], [-10.22, 4.09, 18.46], [-7.3, 6.03, 20.37], [0.0, 8.19, 20.45], [-5.84, 4.03, 20.45], [-7.3, 2.04, 20.54], [-10.22, 3.98, 22.45], [-8.76, 6.15, 22.53], [-8.76, 1.98, 22.53], [-10.22, 8.31, 22.62], [-7.37, 1.92, 24.61], [-11.62, 4.05, 24.68], [-0.05, 8.27, 24.57], [-7.24, 6.24, 24.64], [-10.21, 8.24, 26.5], [-8.72, 2.05, 26.9], [-8.84, 6.2, 26.48], [-10.21, 4.21, 26.88], [-7.45, 6.22, 28.53], [-11.25, 7.88, 28.84], [-11.57, 4.3, 29.03], [-7.19, 2.12, 29.05], [-7.52, 4.03, 42.78], [-2.06, 7.68, 42.25], [-4.34, 6.76, 42.13], [-6.56, 7.67, 41.57], [-5.72, 4.91, 41.42], [-4.11, 0.5, 40.61], [-8.02, 5.87, 40.92], [-2.52, 6.8, 40.09], [-5.49, 6.76, 39.68], [-4.03, 4.85, 39.07], [-6.36, 4.03, 39.06], [-8.65, 4.85, 38.39], [-3.78, 7.63, 38.09], [-6.13, 6.0, 37.48], [-6.13, 0.22, 37.48], [-4.54, 3.99, 36.88], [-7.45, 4.0, 36.44], [-2.07, 7.63, 35.83], [-4.44, 6.77, 35.83], [-6.74, 7.63, 35.19], [-5.76, 4.86, 34.87], [-4.22, 0.42, 34.27], [-8.08, 5.77, 34.22], [-2.59, 6.78, 33.64], [-5.5, 6.71, 33.21], [-3.98, 4.86, 32.67], [-6.45, 4.04, 32.43], [-8.72, 4.94, 31.95], [-3.75, 7.58, 31.73], [-6.14, 6.02, 31.01], [-5.97, 0.18, 31.38], [-4.44, 3.98, 30.56], [-11.41, 6.8, 42.78], [-5.95, 2.13, 42.25], [-8.23, 1.21, 42.13], [-10.46, 2.12, 41.57], [-9.61, 7.68, 41.42], [-8.0, 3.27, 40.61], [-0.24, 0.32, 40.92], [-6.42, 1.26, 40.09], [-9.38, 1.21, 39.68], [-7.92, 7.62, 39.07], [-10.25, 6.8, 39.06], [-0.86, 7.62, 38.39], [-7.67, 2.08, 38.09], [-10.02, 0.45, 37.48], [-10.02, 2.99, 37.48], [-8.43, 6.77, 36.88], [-11.35, 6.77, 36.44], [-5.96, 2.08, 35.83], [-8.33, 1.22, 35.83], [-10.6, 2.07, 35.24], [-9.63, 7.62, 34.88], [-8.09, 3.21, 34.18], [-0.28, 0.2, 34.28], [-6.52, 1.28, 33.64], [-9.35, 1.24, 33.24], [-7.9, 7.69, 32.64], [-10.37, 6.73, 32.5], [-0.93, 7.64, 32.01], [-7.64, 2.1, 31.56], [-10.06, 0.41, 31.05], [-9.93, 2.97, 31.16], [-8.61, 6.84, 30.51], [-3.63, 1.25, 42.78], [-9.85, 4.91, 42.25], [-0.44, 3.98, 42.13], [-2.67, 4.9, 41.57], [-1.82, 2.13, 41.42], [-0.22, 6.05, 40.61], [-4.13, 3.09, 40.92], [-10.31, 4.03, 40.09], [-1.6, 3.99, 39.68], [-0.13, 2.08, 39.07], [-2.46, 1.25, 39.06], [-4.76, 2.07, 38.39], [-11.56, 4.85, 38.09], [-2.24, 3.23, 37.48], [-2.24, 5.77, 37.48], [-0.65, 1.22, 36.88], [-3.56, 1.22, 36.44], [-9.86, 4.85, 35.83], [-0.55, 4.0, 35.83], [-2.83, 4.85, 35.22], [-1.85, 2.08, 34.89], [-0.29, 5.95, 34.21], [-4.19, 2.99, 34.27], [-10.39, 4.01, 33.62], [-1.57, 4.01, 33.24], [-0.05, 2.08, 32.71], [-2.56, 1.22, 32.56], [-4.77, 2.12, 32.04], [-11.53, 4.77, 31.59], [-2.26, 3.27, 31.1], [-2.15, 5.82, 30.93], [-0.71, 1.21, 30.67]], "largest_force_eV_per_A": 0.024}, "notes_on_the_results": {"warnings": ["The Fermi level has reached r²SCAN's own conduction band, whose carriers hold it back, so the barriers are less sure. The edges are read just behind the relaxed atoms."]}, "run_times": ["structure search with the learned potential PET-MAD and D3 (184 atoms): 386 s on 16 vCPUs (AMD EPYC).", "r²SCAN+rVV10 potentials and edges of a bulk crystal in our DFT code (4 atoms): 6 s on 16 vCPUs (AMD EPYC).", "HSE06 band edges of a bulk crystal in our DFT code (4 atoms): 7 s on 16 vCPUs (AMD EPYC).", "r²SCAN+rVV10 relaxation of a slab in our DFT code, 3 runs (88 to 184 atoms): 147 to 591 s each on 16 vCPUs (Intel Xeon).", "r²SCAN+rVV10 single point of a slab in our DFT code (184 atoms): 320 s on 60 vCPUs (Intel Xeon).", "r²SCAN+rVV10 single point of a slab in our DFT code, 2 runs (88 to 96 atoms): 153 to 211 s each on 16 vCPUs (Intel Xeon)."]}